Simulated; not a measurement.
{"title": "Ordered monolayers of R–SH (R = phenyl) on bare monoclinic HfO₂(-111)", "method": "Plane-wave PAW DFT in VASP 6.6.1, at 0 K with no vibrations. rev-vdW-DF2 relaxed the structures, and r²SCAN+rVV10, optB88-vdW and BEEF-vdW are single points on those. The three vdW-DFs use VASP's recommended PAW datasets at 500 eV, and r²SCAN+rVV10 harder ones at 600 eV. The single points have real-space projectors, a dipole correction and on a metal a finer mesh of k-points than the relaxations. Smearing is Gaussian, of 0.15 eV on a metal and otherwise 0.03, and energies are extrapolated to none. At each density, rigid molecules with extended chains were packed from random starts, the learned potential PET-MAD-S with D3 relaxed and varied the best of those, and DFT relaxed the lowest few. The free molecule is the lowest of up to four conformers, with its chain extended. A second search on the potential began from the lowest arrangements of the heads and their protons that it had found with ethyl tails.", "known_errors": "This kind of calculation missed our marks against measured monolayers, each of which was compared at its measured density, or else at the one with the lowest energy per molecule. For 33 layers the change of work function was off by 0.5 to 0.6 eV (69 to 87%, by the functional), mostly too negative, which is about as poor as guessing one value. Only 8 of those were measured from a clean face, and there rev-vdW-DF2 was off by 0.4 eV (56%). The tilts of 22 were off by 23° (109%), mostly too large. The thicknesses of 13 were off by 18%, and the densities of 18 by 19%, both mostly too small. The energies are unchecked. A second, harder search of 55 random layers found a packing over 0.1 eV lower for 3 of them, by up to 0.3 eV (16%). It moved their changes of work function, which depend strongly on the packing, by about 0.14 eV (12%) on average, and by up to 1.6 eV. Finer k-points moved 16 layers' energies by at most 0.02 eV (0.3% on average). The layer is a perfect crystal with at most three molecules in its cell, on a flat face. So small a cell can space the heads unevenly, which overstates a layer's crowding. A real layer has disordered chains, domains and pinholes, and may rebuild the face, as thiolates do on Cu, Ag and Au by binding adatoms. The search started from the stated form of the head, with acidic protons free to move, so another form may be lower. No barrier to forming the layer, or to its falling apart, was calculated. The energies leave out the entropy that a gas loses on binding, and any solvent, so they don't by themselves say which density forms. ", "face": {"name": "bare monoclinic HfO₂(-111)", "made": "The slab was cut from the bulk crystal, with 3 trilayers, of which the lowest is held. Its back is bare and relaxed. It keeps the lattice constants of r²SCAN+rVV10, and was relaxed again in each layer's own cell."}, "molecule": {"formula": "C₆H₆S", "smiles": "Sc1ccccc1", "R": "phenyl"}, "equation": "R–SH → RS* + H*", "notation": "* marks what is on the face, and a negative energy is downhill from the clean face and the gas. The H* is on one of the face's anions. A tilt is from the face's normal, and the thickness runs from the clean face's highest atom to each molecule's highest, both other than H, and is averaged over the cell's molecules. The change of work function is that of the vacuum level over the face, against that under the slab. It leaves out band bending.", "layers": [{"molecules_per_nm²": 4.58, "area_per_molecule_Å²": 21.8, "molecules_in_the_cell": 2, "k_points": "3×3", "energy_of_the_equation_per_molecule_eV": {"rev-vdW-DF2": -1.33, "r²SCAN+rVV10": -1.5, "optB88-vdW": -1.52, "BEEF-vdW": -0.8}, "energy_per_area_in_rev-vdW-DF2_eV_per_nm²": -6.1, "change_of_work_function_eV": {"rev-vdW-DF2": -1.15, "r²SCAN+rVV10": -1.13, "optB88-vdW": -1.14, "BEEF-vdW": -1.06}, "tilt_of_each_tail_degrees": [45, 43], "thickness_Å": 5.1, "each_molecule's_bonds_to_the_face_Å": ["S–Hf 2.56", "S–Hf 2.82"], "packings_relaxed_with_the_potential": 349, "DFT's_other_packings_above_it_eV_per_molecule": [0.04, 0.09, 0.23], "notes_on_the_results": {"doubts": ["Protons moved as it relaxed. In each cell the molecules have given 1 to the face, where by the equation they give 2. The values are of the relaxed structure."]}}, {"molecules_per_nm²": 2.29, "area_per_molecule_Å²": 43.7, "molecules_in_the_cell": 1, "k_points": "3×3", "energy_of_the_equation_per_molecule_eV": {"rev-vdW-DF2": -2.01, "r²SCAN+rVV10": -2.29, "optB88-vdW": -2.15, "BEEF-vdW": -1.47}, "energy_per_area_in_rev-vdW-DF2_eV_per_nm²": -4.6, "change_of_work_function_eV": {"rev-vdW-DF2": -0.74, "r²SCAN+rVV10": -0.71, "optB88-vdW": -0.73, "BEEF-vdW": -0.66}, "tilt_of_each_tail_degrees": [59], "thickness_Å": 3.4, "each_molecule's_bonds_to_the_face_Å": ["S–Hf 2.64, S–Hf 2.92"], "packings_relaxed_with_the_potential": 164, "DFT's_other_packings_above_it_eV_per_molecule": [0.1]}], "between_the_densities": {"molecules_per_nm²_with_the_lowest_energy_per_molecule": {"rev-vdW-DF2": 2.29, "r²SCAN+rVV10": 2.29, "optB88-vdW": 2.29, "BEEF-vdW": 2.29}, "one_density_is_within_0.05_eV_of_the_lowest_in_every_method": true, "energy_of_each_added_molecule_eV": {"from 2.29 to 4.58 per nm²": {"rev-vdW-DF2": -0.6, "r²SCAN+rVV10": -0.7, "optB88-vdW": -0.9, "BEEF-vdW": -0.1}}, "note": "An added molecule's energy is a small difference between two layers, which magnifies their errors several times."}, "structure_of_one_layer": {"molecules_per_nm²": 4.58, "cell_Å": [[6.265, 3.678, 0.0], [-5.605, 3.678, 0.0], [0.0, 0.0, 36.0]], "atoms_Å": ["O -3.95 3.17 1.00 held", "O 4.99 4.09 1.45 held", "O -1.22 4.18 1.55 held", "Hf -2.43 2.31 1.90 held", "O 2.56 4.31 1.95 held", "Hf 3.79 2.56 2.16 held", "Hf 0.65 3.77 2.45 held", "O 1.77 1.99 2.14 held", "Hf -5.03 3.99 2.42 held", "O 0.22 5.78 2.94 held", "O -0.57 2.21 3.15 held", "O -3.36 3.06 3.49 held", "O 3.73 2.89 4.13", "O 1.03 3.84 4.50", "O 0.23 0.27 4.74", "Hf -0.12 5.70 5.04", "O -1.38 4.10 5.24", "Hf -0.28 2.25 5.30", "Hf -3.34 3.49 5.49", "O -2.22 1.67 5.55", "Hf 2.76 3.79 5.75", "O 1.79 1.82 6.06", "O 1.62 5.60 6.27", "O 4.51 2.91 6.62", "O -0.24 2.65 7.33", "O -3.02 3.54 7.65", "O 2.42 3.68 7.85", "Hf 1.48 1.70 8.19", "O -5.37 3.79 8.60", "Hf 2.02 5.65 8.51", "Hf 4.49 3.21 8.58", "O 0.05 5.09 8.71", "Hf -1.26 3.50 8.90", "O -2.19 1.54 9.09", "O -2.36 5.35 9.29", "O 0.53 2.62 9.83", "S 2.17 5.44 11.06", "C 0.92 5.98 12.18", "C -0.07 6.93 11.88", "C -0.97 7.34 12.87", "C -0.88 6.85 14.17", "C 0.11 5.92 14.48", "C 1.00 5.49 13.50", "H -0.07 7.42 10.90", "H -1.77 8.04 12.59", "H -1.60 7.17 14.93", "H 0.20 5.53 15.49", "H 1.77 4.76 13.75", "S -1.13 3.52 11.71", "C -2.34 3.98 12.94", "C -3.29 4.96 12.66", "C -4.11 5.43 13.69", "C -4.00 4.90 14.98", "C -3.06 3.90 15.24", "C -2.22 3.45 14.23", "H -3.38 5.36 11.65", "H -4.85 6.20 13.47", "H -4.65 5.27 15.77", "H -2.97 3.48 16.24", "H -1.47 2.68 14.43", "H 1.06 3.29 10.33", "H -1.23 2.18 11.85"]}, "run_times": ["rev-vdW-DF2 relaxation of a molecule in VASP, with the learned potential PET-MAD-S choosing the steps (13 atoms): 258 s on 32 vCPUs (AMD EPYC).", "single points of a molecule in VASP, in rev-vdW-DF2, optB88-vdW, BEEF-vdW (13 atoms): 193 s on 32 vCPUs (AMD EPYC).", "single points of a molecule in VASP, in r²SCAN+rVV10 (13 atoms): 223 s on 32 vCPUs (AMD EPYC).", "search over packings with the learned potential PET-MAD-S and D3, 6 runs (54 to 62 atoms): 258 to 501 s each on 32 vCPUs (AMD EPYC, Intel Xeon).", "rev-vdW-DF2 relaxation in VASP, with the learned potential PET-MAD-S choosing the steps, 4 runs (62 atoms): 356 to 754 s each on 32 vCPUs (AMD EPYC, Intel Xeon).", "rev-vdW-DF2 relaxation in VASP, with the learned potential PET-MAD-S choosing the steps, 5 runs (36 to 49 atoms): 646 to 1,295 s each on 16 vCPUs (AMD EPYC, Intel Xeon).", "single points in VASP, in rev-vdW-DF2, optB88-vdW, BEEF-vdW (62 atoms): 434 s on 32 vCPUs (AMD EPYC).", "single points in VASP, in r²SCAN+rVV10, 3 runs (36 to 62 atoms): 636 to 1,269 s each on 32 vCPUs (AMD EPYC).", "single points in VASP, in rev-vdW-DF2, with spin (62 atoms): 310 s on 32 vCPUs (AMD EPYC).", "single points in VASP, in rev-vdW-DF2, optB88-vdW, BEEF-vdW, 2 runs (36 to 49 atoms): 598 to 701 s each on 16 vCPUs (AMD EPYC).", "search over packings with the learned potential PET-MAD-S and D3, 6 runs (45 to 49 atoms): 146 to 278 s each on 16 vCPUs (AMD EPYC).", "single points in VASP, in rev-vdW-DF2, with spin (49 atoms): 497 s on 16 vCPUs (AMD EPYC)."]}